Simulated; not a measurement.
{"material": "C2/m Al₂O₃(100) on I-42d MgSiAs₂(100)", "family": "junctions of semiconductors and insulators", "design": {"substrate": "MgSiAs2", "film": "Al2O3 C2/m", "fit": 1}, "method": "One abrupt interface between two stoichiometric slabs in vacuum, at 0 K, with the film strained to the substrate. Indices are on the axes of each space group's standard setting. Each crystal was relaxed beforehand in r²SCAN+rVV10 in VASP. The learned potential PET-MAD ranked its faces and endings, and with D3 chose the arrangement, and but for magnetic metals and some other magnets set the film's thinning and inner displacements and each slab's far face, which DFT holds as they are. r²SCAN+rVV10 in our DFT code (PAW, 480 eV, dipole correction) relaxed up to 6 Å on each side of the interface, and the same atoms of each slab alone, for up to three pairs of endings. The values are those of the pair with the highest work of separation less the cost of its two cuts, which is the potential's less what the bare slabs gain in DFT. Band edges are those of the unstrained bulk crystals in HSE06, plus any spin–orbit shift from r²SCAN in VASP, lined up by the atoms' potentials in each slab's middle, and followed to the interface along any field there.", "check_against_measurements": {"summary": "The valence offsets were compared with published measurements on 103 pairs, whatever face was measured, and the conduction offsets on 40, many of them derived from measured gaps. They were 0.91 and 0.93 eV off (root mean square). Half of the valence offsets were within 0.38 eV, but 19 missed by over 1 eV, and the worst by 3.9 eV. Sorted afterwards, those with a face that is said to be made neutral by a partly filled plane, or with a warning of a field, did no better than predicting no change, and those with a gap of over 6 eV were about 1.2 eV off. The work and the dipole are unchecked. About a fifth of the library was added after this comparison: most of its magnets, ordered alloys and semimetals, every crystal of over 24 atoms, and those with Pr, Nd or a noble gas.", "properties": {"valence offset": {"bar": "missed, with a mean error in a change of 0.92 eV, against a bar of 0.35 and 1.76 for predicting no change", "least_change_taken_as_resolved": "0.95 eV"}, "conduction offset": {"bar": "missed, with a mean error in a change of 0.70 eV, against a bar of 0.35 and 1.42 for predicting no change", "least_change_taken_as_resolved": "0.95 eV"}}}, "warnings": ["Nothing tests how far the two crystals would react in time, or whether this interface could be grown. Other faces, endings or oxygen contents can give very different values."], "caution": "Some of these results are doubtful; see the notes after them.", "substrate": {"formula": "MgSiAs2", "space_group": "I-42d", "lattice_lengths_A": [5.901, 5.901, 10.67], "face": "(100)", "cells_in_the_ending": 1, "outer_planes_before_relaxing": "MgSi, As₃ at 1.4 Å, As at 1.7 Å, Mg₂Si₂ at 3.0 Å (the cut goes through a plane of Mg₂Si₂, and leaves it partly filled, with MgSi)", "on_the_relaxed_bare_face": "each element's outermost atom lies at a depth of 0.0 Å for Mg, 0.3 Å for As and 1.0 Å for Si", "hse06_gap_eV": 1.76, "r2scan_rvv10_gap_without_spin_orbit_coupling_eV": 1.47, "spin_orbit_coupling_included": true, "bare_ionisation_energy_eV": 5.3, "bare_electron_affinity_eV": 3.54}, "film": {"formula": "Al2O3", "space_group": "C2/m", "lattice_lengths_A": [11.754, 2.903, 5.61], "face": "(100)", "cells_in_the_ending": 1, "outer_planes_before_relaxing": "AlO₂, Al at 0.9 Å, O₂ at 2.0 Å", "on_the_relaxed_bare_face": "each element's outermost atom lies at a depth of 0.0 Å for O and 0.2 Å for Al", "note": "The lattice lengths are the unstrained crystal's, and the bare levels the strained film's.", "hse06_gap_eV": 6.64, "r2scan_rvv10_gap_without_spin_orbit_coupling_eV": 5.57, "spin_orbit_coupling_included": false, "bare_ionisation_energy_eV": 7.93, "bare_electron_affinity_eV": 1.29}, "fit": "4 cells of Al₂O₃(100) on 1 of MgSiAs₂(100), with [010] along [010], in 63.0 Å² and 224 atoms; the film is strained by +1.6% and −4.9% in the plane and +2.1% along its normal", "values": {"valence_offset_eV": -4.21, "conduction_offset_eV": 0.67, "work_of_separation_J_per_m2": 0.63, "shortest_distance_across_A": 1.8, "interface_dipole_eV": -1.58, "alignment": "straddling (type I), with the lower conduction edge in MgSiAs₂ and the higher valence edge in MgSiAs₂"}, "standard_errors": {}, "definitions": {"valence_offset_eV": "The film's valence edge less the substrate's.", "conduction_offset_eV": "The film's conduction edge less the substrate's.", "work_of_separation_J_per_m2": "The energy to part the interface into two relaxed slabs, with the film still strained.", "shortest_distance_across_A": "The shortest distance between an atom of the substrate and one of the film.", "interface_dipole_eV": "How far joining raises the film's levels against the substrate's, from where a common vacuum level puts them."}, "search": ["the learned potential PET-MAD, with D3's dispersion, relaxed 32 placings of 2 pairs of endings, and has a work of separation of 0.72 J/m² for this one", "MgSiAs₂ ends, before relaxing and in one cell of its face, in MgSi, As₃ at 1.4 Å, As at 1.7 Å, Mg₂Si₂ at 3.0 Å (the cut goes through a plane of Mg₂Si₂, and leaves it partly filled, with MgSi)", "Al₂O₃ ends, before relaxing and in one cell of its face, in AlO₂, Al at 0.9 Å, O₂ at 2.0 Å"], "other_endings": ["in the same DFT with MgSiAs₂ ending in As₂, Mg₂Si₂ at 1.5 Å, As₃ at 2.9 Å (the cut goes through a plane of As₄, and leaves it partly filled, with As₂), which ranks 0.34 J/m² behind: valence offset −2.02 eV, conduction offset +2.86 eV, dipole +0.38 eV and work of separation 0.24 J/m², with a bare ionisation energy of 5.53 eV for MgSiAs₂ and Al–As nearest across (its joined cell's furthest atom, of As, moved 1.03 Å)"], "bonding": "shortest distance across 1.80 Å (O–Si, the film's atom first); contacts within 1.17 times their covalent radii and 0.7 Å of both atoms' shortest: O–Si 1.6 per nm² at 1.80 Å, O–Mg 1.6 per nm² at 2.05 Å, Al–As 1.6 per nm² at 2.58 Å", "structure": {"cell_A": [[5.901, 0.0, 0.0], [0.0, 10.67, 0.0], [0.0, 0.0, 60.48]], "symbols": "Mg Si As As As As Mg Mg Si Si As As As As Mg Mg Si Si As As As As Mg Mg Si Si As As As As Mg Mg Si Si As As As As Mg Mg Si Si As As As As Mg Mg Si Si As As As As Mg Mg Si Si As As As As Mg Si O O Al Al O O Al Al O O O O Al Al O O Al Al O O O O Al Al O O Al Al O O O O Al Al O O Al Al O O O O Al Al O O Al Al O O O O Al Al O O Al Al O O O O Al Al O O Al Al O O O O Al Al O O Al Al O O O O Al Al O O Al Al O O O O Al Al O O Al Al O O O O Al Al O O Al Al O O O O Al Al O O Al Al O O O O Al Al O O Al Al O O O O Al Al O O Al Al O O O O Al Al O O Al Al O O O O Al Al O O Al Al O O", "substrate_atoms": 64, "positions_from_the_learned_potential_A": [[0.41, 10.38, 8.56], [5.18, 6.38, 6.96], [5.11, 4.64, 8.45], [0.96, 6.45, 8.67], [2.06, 1.56, 8.44], [4.19, 9.03, 8.75], [3.01, 5.28, 9.99], [0.19, 2.61, 9.99], [2.95, 0.05, 10.0], [5.77, 7.96, 10.18], [1.45, 9.34, 11.3], [4.25, 1.35, 11.52], [4.56, 6.62, 11.64], [1.49, 4.01, 11.76], [0.0, 0.0, 13.03], [2.95, 8.0, 13.03], [0.0, 5.33, 13.03], [2.95, 2.67, 13.03], [4.43, 4.0, 14.29], [1.26, 6.67, 14.51], [1.69, 1.33, 14.51], [4.43, 9.34, 14.72], [2.95, 5.33, 15.98], [0.0, 2.67, 15.98], [2.95, 0.0, 15.98], [0.0, 8.0, 15.98], [1.48, 9.34, 17.24], [4.21, 1.33, 17.46], [4.64, 6.67, 17.46], [1.48, 4.0, 17.67], [0.0, 0.0, 18.93], [2.95, 8.0, 18.93], [0.0, 5.33, 18.93], [2.95, 2.67, 18.93], [4.43, 4.0, 20.19], [1.26, 6.67, 20.41], [1.69, 1.33, 20.41], [4.43, 9.34, 20.62], [2.95, 5.33, 21.88], [0.0, 2.67, 21.88], [2.95, 0.0, 21.88], [0.0, 8.0, 21.88], [1.48, 9.34, 23.14], [4.21, 1.33, 23.36], [4.64, 6.67, 23.36], [1.48, 4.0, 23.57], [0.0, 0.0, 24.83], [2.95, 8.0, 24.83], [0.0, 5.33, 24.83], [2.95, 2.67, 24.83], [4.44, 3.96, 26.1], [1.24, 6.71, 26.28], [1.67, 1.37, 26.31], [4.4, 9.35, 26.45], [3.01, 5.4, 27.73], [5.89, 2.63, 27.88], [2.91, 10.63, 27.73], [5.78, 7.99, 27.78], [1.27, 9.51, 29.02], [4.34, 0.97, 29.34], [4.86, 6.46, 29.22], [1.41, 4.15, 29.51], [2.88, 7.78, 30.0], [2.91, 2.59, 30.07], [4.36, 4.12, 53.52], [4.36, 7.09, 53.49], [2.88, 8.28, 53.28], [4.36, 5.6, 52.58], [2.88, 5.58, 51.58], [2.88, 8.3, 51.45], [4.36, 8.27, 50.5], [2.88, 5.67, 49.67], [4.36, 6.79, 49.63], [4.36, 4.36, 49.48], [2.88, 5.49, 47.74], [5.83, 3.05, 47.56], [4.36, 4.17, 47.57], [2.89, 6.9, 46.68], [4.36, 6.87, 45.71], [4.36, 4.31, 45.69], [2.88, 4.28, 44.73], [4.36, 7.02, 43.83], [2.89, 8.14, 43.84], [5.84, 5.69, 43.67], [4.36, 6.85, 41.91], [4.36, 4.4, 41.74], [2.88, 5.52, 41.75], [4.36, 8.26, 40.85], [2.89, 8.22, 39.89], [2.88, 5.67, 39.87], [4.36, 5.63, 38.9], [2.89, 3.04, 38.01], [4.36, 4.16, 38.02], [4.36, 7.04, 37.84], [2.88, 8.16, 36.09], [5.84, 5.73, 35.9], [4.35, 6.84, 35.94], [2.85, 4.25, 35.05], [4.33, 4.2, 34.11], [4.34, 6.97, 34.03], [5.82, 6.98, 33.06], [4.4, 4.3, 32.32], [5.77, 5.51, 32.17], [5.8, 3.1, 32.1], [4.36, 9.45, 53.52], [4.36, 1.76, 53.49], [2.88, 2.94, 53.28], [4.36, 0.26, 52.58], [2.88, 0.24, 51.58], [2.88, 2.96, 51.45], [4.36, 2.93, 50.5], [2.88, 0.34, 49.67], [4.36, 1.45, 49.63], [4.36, 9.69, 49.48], [2.88, 0.16, 47.74], [5.83, 8.38, 47.56], [4.36, 9.5, 47.57], [2.89, 1.57, 46.68], [4.36, 1.53, 45.71], [4.36, 9.65, 45.69], [2.88, 9.61, 44.73], [4.36, 1.68, 43.83], [2.89, 2.8, 43.84], [5.84, 0.35, 43.67], [4.36, 1.51, 41.91], [4.36, 9.74, 41.74], [2.88, 0.19, 41.75], [4.36, 2.92, 40.85], [2.89, 2.89, 39.89], [2.88, 0.33, 39.87], [4.36, 0.3, 38.9], [2.89, 8.37, 38.01], [4.36, 9.49, 38.02], [4.36, 1.71, 37.84], [2.88, 2.84, 36.08], [5.85, 0.41, 35.92], [4.37, 1.52, 35.94], [2.88, 9.59, 35.08], [4.35, 9.55, 34.12], [4.38, 1.63, 34.02], [5.86, 1.63, 33.04], [4.4, 9.62, 32.31], [5.84, 0.14, 32.15], [5.82, 8.43, 32.09], [1.41, 4.12, 53.52], [1.41, 7.09, 53.49], [5.83, 8.28, 53.28], [1.41, 5.6, 52.58], [5.83, 5.58, 51.58], [5.83, 8.3, 51.45], [1.41, 8.27, 50.5], [5.83, 5.67, 49.67], [1.41, 6.79, 49.63], [1.41, 4.36, 49.48], [5.84, 5.49, 47.74], [2.88, 3.05, 47.56], [1.41, 4.17, 47.57], [5.84, 6.9, 46.68], [1.41, 6.87, 45.71], [1.41, 4.31, 45.69], [5.83, 4.28, 44.73], [1.41, 7.02, 43.83], [5.84, 8.14, 43.84], [2.89, 5.69, 43.67], [1.41, 6.85, 41.91], [1.41, 4.4, 41.74], [5.83, 5.52, 41.75], [1.41, 8.26, 40.85], [5.84, 8.22, 39.89], [5.83, 5.67, 39.87], [1.41, 5.63, 38.9], [5.84, 3.04, 38.01], [1.41, 4.16, 38.02], [1.41, 7.04, 37.84], [5.84, 8.17, 36.08], [2.87, 5.73, 35.92], [1.4, 6.85, 35.94], [5.85, 4.25, 35.02], [1.42, 4.22, 34.02], [1.41, 6.97, 34.01], [2.88, 6.89, 33.07], [1.29, 4.36, 32.1], [2.9, 5.38, 32.14], [3.07, 2.87, 31.83], [1.41, 9.45, 53.52], [1.41, 1.76, 53.49], [5.83, 2.94, 53.28], [1.41, 0.26, 52.58], [5.83, 0.24, 51.58], [5.83, 2.96, 51.45], [1.41, 2.93, 50.5], [5.83, 0.34, 49.67], [1.41, 1.45, 49.63], [1.41, 9.69, 49.48], [5.84, 0.16, 47.74], [2.88, 8.38, 47.56], [1.41, 9.5, 47.57], [5.84, 1.57, 46.68], [1.41, 1.53, 45.71], [1.41, 9.65, 45.69], [5.83, 9.61, 44.73], [1.41, 1.68, 43.83], [5.84, 2.8, 43.84], [2.89, 0.35, 43.67], [1.41, 1.51, 41.91], [1.41, 9.74, 41.74], [5.83, 0.19, 41.75], [1.41, 2.92, 40.85], [5.84, 2.89, 39.89], [5.83, 0.33, 39.87], [1.41, 0.3, 38.9], [5.84, 8.37, 38.01], [1.41, 9.49, 38.02], [1.41, 1.71, 37.84], [5.85, 2.84, 36.06], [2.89, 0.41, 35.92], [1.42, 1.53, 35.94], [5.84, 9.59, 35.06], [1.42, 9.55, 34.09], [1.45, 1.65, 33.99], [2.93, 1.53, 33.06], [1.37, 9.61, 32.24], [2.89, 0.04, 32.15], [2.9, 8.31, 31.97]], "relaxed_positions_A": [[0.41, 10.38, 8.56], [5.18, 6.38, 6.96], [5.11, 4.64, 8.45], [0.96, 6.45, 8.67], [2.06, 1.56, 8.44], [4.19, 9.03, 8.75], [3.01, 5.28, 9.99], [0.19, 2.61, 9.99], [2.95, 0.05, 10.0], [5.77, 7.96, 10.18], [1.45, 9.34, 11.3], [4.25, 1.35, 11.52], [4.56, 6.62, 11.64], [1.49, 4.01, 11.76], [0.0, 0.0, 13.03], [2.95, 8.0, 13.03], [0.0, 5.33, 13.03], [2.95, 2.67, 13.03], [4.43, 4.0, 14.29], [1.26, 6.67, 14.51], [1.69, 1.33, 14.51], [4.43, 9.34, 14.72], [2.95, 5.33, 15.98], [0.0, 2.67, 15.98], [2.95, 0.0, 15.98], [0.0, 8.0, 15.98], [1.48, 9.34, 17.24], [4.21, 1.33, 17.46], [4.64, 6.67, 17.46], [1.48, 4.0, 17.67], [0.0, 0.0, 18.93], [2.95, 8.0, 18.93], [0.0, 5.33, 18.93], [2.95, 2.67, 18.93], [4.43, 4.0, 20.19], [1.26, 6.67, 20.41], [1.69, 1.33, 20.41], [4.43, 9.34, 20.62], [2.95, 5.33, 21.88], [0.0, 2.67, 21.88], [2.95, 0.0, 21.88], [0.0, 8.0, 21.88], [1.48, 9.34, 23.14], [4.21, 1.33, 23.36], [4.64, 6.67, 23.36], [1.48, 4.0, 23.57], [0.0, 0.0, 24.83], [2.95, 8.0, 24.83], [0.0, 5.33, 24.83], [2.95, 2.67, 24.83], [4.45, 3.96, 26.1], [1.24, 6.71, 26.3], [1.67, 1.36, 26.32], [4.4, 9.34, 26.48], [3.02, 5.4, 27.7], [5.87, 2.61, 27.86], [2.9, 10.63, 27.74], [5.79, 7.98, 27.81], [1.24, 9.55, 29.07], [4.33, 0.95, 29.39], [4.82, 6.46, 29.24], [1.44, 4.12, 29.51], [2.91, 7.85, 29.97], [2.9, 2.56, 30.09], [4.37, 4.13, 53.52], [4.37, 7.1, 53.49], [2.89, 8.29, 53.28], [4.37, 5.61, 52.58], [2.9, 5.59, 51.58], [2.89, 8.31, 51.45], [4.37, 8.28, 50.5], [2.9, 5.69, 49.67], [4.37, 6.8, 49.63], [4.37, 4.37, 49.49], [2.9, 5.5, 47.74], [5.85, 3.06, 47.56], [4.37, 4.18, 47.57], [2.9, 6.92, 46.68], [4.37, 6.88, 45.71], [4.37, 4.33, 45.69], [2.9, 4.29, 44.73], [4.37, 7.03, 43.83], [2.9, 8.15, 43.84], [5.85, 5.7, 43.67], [4.37, 6.86, 41.91], [4.37, 4.41, 41.74], [2.89, 5.53, 41.75], [4.37, 8.27, 40.85], [2.9, 8.24, 39.89], [2.9, 5.68, 39.87], [4.37, 5.65, 38.91], [2.9, 3.05, 38.01], [4.37, 4.17, 38.02], [4.37, 7.06, 37.84], [2.89, 8.18, 36.09], [5.85, 5.74, 35.91], [4.36, 6.86, 35.92], [2.86, 4.27, 35.04], [4.34, 4.22, 34.11], [4.35, 6.98, 34.04], [5.83, 7.01, 33.06], [4.42, 4.32, 32.3], [5.79, 5.52, 32.18], [5.81, 3.11, 32.11], [4.37, 9.47, 53.52], [4.37, 1.77, 53.49], [2.89, 2.95, 53.28], [4.37, 0.28, 52.58], [2.9, 0.26, 51.58], [2.89, 2.97, 51.45], [4.37, 2.94, 50.5], [2.9, 0.35, 49.67], [4.37, 1.47, 49.63], [4.37, 9.71, 49.49], [2.9, 0.17, 47.74], [5.85, 8.39, 47.56], [4.37, 9.51, 47.57], [2.9, 1.58, 46.68], [4.37, 1.55, 45.71], [4.37, 9.66, 45.69], [2.9, 9.63, 44.73], [4.37, 1.69, 43.83], [2.9, 2.81, 43.84], [5.85, 0.37, 43.67], [4.37, 1.52, 41.91], [4.37, 9.75, 41.74], [2.89, 0.2, 41.75], [4.37, 2.94, 40.85], [2.9, 2.9, 39.89], [2.9, 0.35, 39.87], [4.37, 0.31, 38.91], [2.9, 8.38, 38.01], [4.37, 9.5, 38.02], [4.37, 1.72, 37.84], [2.89, 2.85, 36.09], [5.86, 0.41, 35.93], [4.38, 1.53, 35.92], [2.89, 9.6, 35.05], [4.36, 9.57, 34.11], [4.39, 1.64, 34.04], [5.86, 1.65, 33.04], [4.41, 9.65, 32.28], [5.85, 0.16, 32.16], [5.83, 8.45, 32.09], [1.42, 4.13, 53.52], [1.42, 7.1, 53.49], [5.84, 8.29, 53.28], [1.42, 5.61, 52.58], [5.85, 5.59, 51.58], [5.84, 8.31, 51.45], [1.42, 8.28, 50.5], [5.85, 5.69, 49.67], [1.42, 6.8, 49.63], [1.42, 4.37, 49.49], [5.85, 5.5, 47.74], [2.9, 3.06, 47.56], [1.42, 4.18, 47.57], [5.85, 6.92, 46.68], [1.42, 6.88, 45.71], [1.42, 4.33, 45.69], [5.85, 4.29, 44.73], [1.42, 7.03, 43.83], [5.85, 8.15, 43.84], [2.9, 5.7, 43.67], [1.42, 6.86, 41.91], [1.42, 4.41, 41.74], [5.85, 5.53, 41.75], [1.42, 8.27, 40.85], [5.85, 8.24, 39.89], [5.85, 5.68, 39.87], [1.42, 5.65, 38.91], [5.85, 3.05, 38.01], [1.42, 4.17, 38.02], [1.42, 7.06, 37.84], [5.85, 8.19, 36.08], [2.88, 5.74, 35.93], [1.41, 6.87, 35.92], [5.86, 4.27, 35.01], [1.43, 4.23, 34.02], [1.42, 6.98, 34.02], [2.89, 6.91, 33.05], [1.31, 4.38, 32.08], [2.91, 5.4, 32.15], [3.08, 2.88, 31.85], [1.42, 9.47, 53.52], [1.42, 1.77, 53.49], [5.84, 2.95, 53.28], [1.42, 0.28, 52.58], [5.85, 0.26, 51.58], [5.84, 2.97, 51.45], [1.42, 2.94, 50.5], [5.85, 0.35, 49.67], [1.42, 1.47, 49.63], [1.42, 9.71, 49.49], [5.85, 0.17, 47.74], [2.9, 8.39, 47.56], [1.42, 9.51, 47.57], [5.85, 1.58, 46.68], [1.42, 1.55, 45.71], [1.42, 9.66, 45.69], [5.85, 9.63, 44.73], [1.42, 1.69, 43.83], [5.85, 2.81, 43.84], [2.9, 0.37, 43.67], [1.42, 1.52, 41.91], [1.42, 9.75, 41.74], [5.85, 0.2, 41.75], [1.42, 2.94, 40.85], [5.85, 2.9, 39.89], [5.85, 0.35, 39.87], [1.42, 0.31, 38.91], [5.85, 8.38, 38.01], [1.42, 9.5, 38.02], [1.42, 1.72, 37.84], [5.86, 2.86, 36.08], [2.9, 0.41, 35.93], [1.43, 1.54, 35.92], [5.86, 9.61, 35.04], [1.43, 9.57, 34.08], [1.45, 1.66, 34.01], [2.93, 1.54, 33.07], [1.38, 9.63, 32.18], [2.89, 0.06, 32.16], [2.9, 8.33, 31.97]], "largest_force_eV_per_A": 0.063}, "notes_on_the_results": {"known_limit": "Our DFT code often warns that a k-mesh, which is shifted off Γ, lacks the crystal's symmetry. For 107 bulk crystals with that warning, the HSE06 gaps were within 0.1 eV of VASP's. Its effect on the slabs is untested. ", "warnings": ["MgSiAs₂'s bare levels, and so the dipole, are those of its partly filled plane, and may be far from a real surface's. So may the line-up, where the crystals hardly bond.", "Alone, the slab of MgSiAs₂ has rearranged, moving an atom of Si by 2.0 Å. Its bare levels are that slab's, and the work is measured against it."]}, "run_times": ["structure search with the learned potential PET-MAD and D3 (224 atoms): 482 s on 16 vCPUs (AMD EPYC).", "r²SCAN+rVV10 potentials and edges of a bulk crystal in our DFT code, 2 runs (8 to 10 atoms): 5 to 14 s each on 16 vCPUs (Intel Xeon).", "HSE06 band edges of a bulk crystal in our DFT code, 2 runs (8 to 10 atoms): 16 to 27 s each on 16 vCPUs (AMD EPYC, Intel Xeon).", "r²SCAN+rVV10 relaxation of a slab in our DFT code, 5 runs (64 to 224 atoms): 62 to 1,032 s each on 16 vCPUs (AMD EPYC).", "r²SCAN+rVV10 single point of a slab in our DFT code, 5 runs (64 to 224 atoms): 30 to 219 s each on 16 vCPUs (AMD EPYC)."]}